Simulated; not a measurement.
{"formula": "Ca2Ta2O7", "space_group": "Cmc2_1", "property": "Bader charges", "method": {"name": "r²SCAN, with Bader's analysis of the density", "program": "our DFT code", "known_error": "In our tests on over 100 crystals, our DFT code's and VASP's mean charges of an element differed by 0.01 e in the median, and by about 0.3 e at most, in perchlorates, where our DFT code's match a calculation with all the electrons."}, "notes": ["Sites are numbered by element in the order of the structure's list, and are given only where an element's atoms differ by 0.05 e or more.", "A Bader charge is not an oxidation state: in a salt it's usually smaller, and in an alloy it also counts how the atoms share the space.", "Our own script averages the atoms' charges, and gives any maximum of the density on a bond between two like atoms of a non-metal or metalloid to those atoms.", "The values leave out spin–orbit coupling.", "The remaining notes are on the crystal's structure and ground state.", "In a wide-gap oxide of Ti, V, Nb, Ta, Mo or W, the gap in r²SCAN is typically 0 to 15% below the measured edge of absorption, by our tests."], "structure": {"cell": {"a": 3.902, "b": 26.639, "c": 5.546}, "sites": [["Ca", "4a", 0, 0.0557, 0], ["Ca", "4a", 0, 0.2164, 0.4353], ["Ta", "4a", 0, 0.34, 0.4627], ["Ta", "4a", 0, 0.4458, 0.9771], ["O", "4a", 0, 0.0443, 0.4724], ["O", "4a", 0, 0.148, 0.9757], ["O", "4a", 0, 0.2864, 0.6836], ["O", "4a", 0, 0.2981, 0.194], ["O", "4a", 0, 0.3906, 0.766], ["O", "4a", 0, 0.4104, 0.2812], ["O", "4a", 0, 0.488, 0.6679]], "relaxed_in": "r²SCAN", "starting_structure": "a guess, made by putting other elements into another crystal's structure, and relaxing or resizing it with learned potentials"}, "values": {"mean_charges_e": {"Ca": 1.64, "Ta": 3.01, "O": -1.33}, "charges_of_unlike_sites_e": {"O1": -1.34, "O2": -1.33, "O3": -1.32, "O4": -1.3, "O5": -1.29, "O6": -1.35, "O7": -1.38}, "mean_basin_volumes_Å3": {"Ca": 12.3, "Ta": 9.0, "O": 14.5}}, "ground_state": {"method": "r²SCAN", "program": "our DFT code", "energy_above_hull_meV_per_atom": 20, "magnetic_order": "none"}, "notes_on_the_results": {"notes": ["The remaining notes are on the crystal's structure and ground state.", "The crystal lies 20 meV per atom above another structure of this formula, one built by analogy with a form of Ca₂Nb₂O₇, in space group P2_1."]}, "run_times": {"this_property": ["Our DFT code, r²SCAN single point with Bader charges (22 atoms, 160 k-points): 17 s on 16 vCPUs (AMD EPYC)."]}}